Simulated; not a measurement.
{"series": "The size of Cl on a site of C in crystals with a gap, at the charge +1", "what_changes": "the host", "about": "These values are gathered from the members' own records, and the series may have further members that aren't given here. A pair of members is compared in the methods that have both. The methods disagree on it if two put it in opposite orders, each by more than any stated margin, and it's otherwise too close to tell if one is within that margin. Signs are counted likewise. A percentage is null where the mean size is within the margin. Agreement between methods doesn't show that they're right.", "quantities": [{"quantity": "the relaxation volume with the Fermi level tied to the conduction band's edge, in Å³", "methods_and_checks": ["Plane-wave PAW DFT, from supercells' stresses, with each method on its own lattice. Against measurements, and as a share of their mean size, HSE06 missed the volumes of 12 dopants in Si, Ge, GaAs and diamond by 20% on average, the pressure shifts of 16 levels in Si, Ge, GaAs and InP by 19%, and the traceless dipoles of 6 defects in Si and diamond by 26%, with every clear sign right. Most of those levels' shifts are largely the band's own. No other host was checked, and so no oxide or nitride."], "members": [{"member": "3C-SiC", "HSE06": 10.4, "DD-r²SCAN": 10.6, "r²SCAN": 10.7}, {"member": "4H-SiC", "HSE06": 12.1, "DD-r²SCAN": 12.2, "r²SCAN": 12.4}, {"member": "diamond", "HSE06": 11.8, "DD-r²SCAN": 12.1, "r²SCAN": 12.3}], "agreement": {"margin": 0.7, "all methods": {"on_each_member's_sign": {"agree": 3, "disagree": 0}, "on_each_pair's_order": {"agree": 2, "disagree": 0, "too_close_to_tell": 1}}, "DD-r²SCAN against HSE06": {"on_each_member's_sign": {"agree": 3, "disagree": 0}, "on_each_pair's_order": {"agree": 2, "disagree": 0, "too_close_to_tell": 1}, "mean_difference": 0.2, "mean_absolute_difference_as_percent_of_the_mean_size": 1.7, "mean_absolute_difference_in_changes_between_members_as_percent_of_their_mean_size": 11.8}, "r²SCAN against HSE06": {"on_each_member's_sign": {"agree": 3, "disagree": 0}, "on_each_pair's_order": {"agree": 2, "disagree": 0, "too_close_to_tell": 1}, "mean_difference": 0.367, "mean_absolute_difference_as_percent_of_the_mean_size": 3.2, "mean_absolute_difference_in_changes_between_members_as_percent_of_their_mean_size": 11.8}}}]}